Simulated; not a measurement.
{"formula": "Y3IrC4", "space_group": "Immm", "property": "orbital make-up of the electronic states", "method": {"name": "r²SCAN, with Löwdin's projections of the states", "program": "our DFT code", "known_error": "In our tests on 61 crystals, our DFT code and VASP agreed within 0.05 eV on a centre and 1 point on a share nine times in ten, but another choice of orbitals often changes a share by 10 to 60% of itself, and typically moves a centre by 0.1 eV, or by 0.3 for an early metal's d and 0.7 for a metal's p."}, "notes": ["Our DFT code projects the states on free atoms' orbitals, made orthogonal by Löwdin's method, and our own script averages over energy, so counts and shares are approximate.", "A shell's centre is the mean energy of the middle 80% of its filled states, over all its element's atoms, and its marks are the means around their 10% and 90% points. Its count includes its share of the bonds, so a formally empty shell has one too.", "Energies are from the Fermi level, and states are counted down to −12 eV, or −17 for Y 4d and C 2p. A shell may have gaps between its marks, so its centre is a mean and needn't be a level. Weight in a distant band can pull a mark far out, and the centre too.", "Densities of states are of both spins, and are converged to about 5%, except beside narrow peaks and in dips. Those at the Fermi level are averaged over about 0.1 eV, so beside a steep edge they take in its tail.", "The rest of the states lies in shells that aren't named, such as most elements' outer s, or in no orbital, as between the atoms. Most metals' empty p shells aren't projected on, so their neighbours' counts and shares take in part of that weight.", "The d shell of Y is wide enough to take in part of the neighbours' states, so its weight in the filled states and at the Fermi level can be too high.", "These states are calculated without spin–orbit coupling, which would split Ir 5d."], "structure": {"cell": {"a": 3.795, "b": 4.536, "c": 12.936}, "sites": [["Y", "2a", 0, 0, 0], ["Y", "4j", 0.5, 0, 0.3121], ["Ir", "2c", 0.5, 0.5, 0], ["C", "8l", 0, 0.3393, 0.3769]], "relaxed_in": "r²SCAN", "starting_structure": "a guess, made by putting other elements into another crystal's structure, and relaxing or resizing it with learned potentials"}, "values": {"filled_shells": {"Y 4d": {"electrons_per_atom": 2.0, "centre_eV": -3.4, "lower_mark_eV": -9.9, "upper_mark_eV": -0.6}, "Ir 5d": {"electrons_per_atom": 7.6, "centre_eV": -3.36, "lower_mark_eV": -6.3, "upper_mark_eV": -1.4}, "C 2p": {"electrons_per_atom": 3.2, "centre_eV": -4.45, "lower_mark_eV": -9.0, "upper_mark_eV": -1.1}}, "states_at_the_fermi_level_per_eV_per_atom": 0.33, "mean_states_per_eV_per_atom_in_ranges_from_the_fermi_level": {"−1.5 to 0 eV": 0.41, "−0.3 to 0 eV": 0.3, "0 to 0.3 eV": 0.34, "0 to 1.5 eV": 0.28}, "shares_at_the_fermi_level_percent": {"Y 4d": 46, "C 2p": 32, "Ir 5d": 15, "the rest": 7}, "states_at_the_fermi_level_per_eV_per_atom_of_its_element": {"Y 4d": 0.41, "Ir 5d": 0.39, "C 2p": 0.21}}, "ground_state": {"method": "r²SCAN", "program": "our DFT code", "energy_above_hull_meV_per_atom": 79, "magnetic_order": "none"}, "notes_on_the_results": {"notes": ["Within 1.5 eV of the Fermi level the density of states, per eV and atom and averaged over about 0.1 eV, is highest (0.60) at −0.95 eV. Within 1.5 eV of the Fermi level it is lowest (0.17) at +0.75 eV."]}, "run_times": {"this_property": ["Our DFT code, r²SCAN single point with density of states (8 atoms, 10×10×10 k-mesh, 18×18×18 k-mesh for the density of states): 26 s on 16 vCPUs (AMD EPYC)."]}}